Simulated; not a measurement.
{"formula": "Cu2HgSnS4", "space_group": "Pmn2_1", "property": "phonon spectrum", "method": {"name": "harmonic phonons by finite displacements in r²SCAN", "program": "The DFT code for the forces and phonopy 4.13 for the interpolation, with our own scripts for the force constants and sums", "known_error": "In our tests on crystals that r²SCAN makes metals without moments, the entropy at 298 K was typically 2% from the measured one and at worst 13% too low (13 crystals), the highest optical frequency at Γ, without any longitudinal shift, typically 4% and at worst 14% (14), and the zone's boundary wasn't tested."}, "notes": ["The force constants are from frozen waves at 8 distinct wavevectors, on a superlattice that is at least 12 Å across.", "The electrons are smeared by 0.15 eV, which weakens any anomaly that comes from the Fermi surface.", "The sums over the modes are given whether or not the crystal survives to each temperature, and leave out anharmonicity, thermal expansion and the electrons' part.", "The k-points can move a metal's low modes far: in our tests a denser mesh raised one by half in one metal, and made a large imaginary one real in another.", "An instability that the Fermi surface causes between the calculated wavevectors could be missed, as could a weak one to a uniform strain.", "The Debye temperature is that of a Debye spectrum with the same mean frequency, and can lie far from the usual one, which rests on the sound waves.", "The dispersion's lines are in the reciprocal axes of the conventional cell, and run from Γ up to the wave that doubles the primitive cell. A point with * is interpolated, which is least sure for the lowest branches, and can make a real mode imaginary.", "Wavevectors q are in the reciprocal axes of the conventional cell.", "The values leave out spin–orbit coupling.", "The remaining notes are on the crystal's structure and ground state.", "r²SCAN puts Cu's and Ag's filled d levels too high, so such a compound's gap is typically 0.6 to 1.1 eV too narrow, and can close."], "caution": "Some of these results are doubtful; see the notes after them.", "structure": {"cell": {"a": 7.854, "b": 6.737, "c": 6.45}, "sites": [["Cu", "4b", 0.2501, 0.1647, 0], ["Hg", "2a", 0, 0.3379, 0.5069], ["Sn", "2a", 0, 0.6733, 1.0004], ["S", "2a", 0, 0.3216, 0.904], ["S", "2a", 0, 0.701, 0.3787], ["S", "4b", 0.2576, 0.1479, 0.3563]], "relaxed_in": "r²SCAN", "starting_structure": "a guess, made by putting other elements into a known structure and scaling its cell"}, "values": {"has_imaginary_modes": false, "highest_frequency_cm-1": 353, "optical_frequencies_at_gamma_cm-1": [31, 38, 45, 46, 52, 57, 58, 68, 71, 74, 82, 83, 91, 92, 117, 121, 127, 128, 133, 139, 140, 218, 218, 225, 228, 230, 233, 240, 246, 260, 260, 262, 265, 272, 274, 275, 276, 304, 306, 325, 326, 327, 328, 339, 352], "frequencies_at_zone_boundary_cm-1": {"q = (0, 1/2, 0)": [27, 33, 35, 38, 42, 46, 52, 52, 57, 58, 74, 75, 79, 79, 90, 90, 98, 99, 121, 126, 132, 133, 138, 140, 215, 227, 230, 232, 235, 239, 239, 245, 251, 255, 257, 262, 265, 272, 276, 283, 306, 309, 324, 325, 327, 330, 345, 351], "q = (0, 0, 1/2)": [32, 32, 34, 34, 42, 42, 52, 52, 60, 60, 70, 70, 81, 81, 82, 82, 108, 108, 129, 129, 134, 134, 139, 139, 222, 222, 228, 228, 237, 237, 247, 247, 257, 257, 259, 259, 270, 270, 277, 277, 307, 307, 326, 326, 331, 331, 343, 343], "q = (0, 1/2, 1/2)": [34, 34, 40, 40, 43, 43, 58, 58, 69, 69, 73, 73, 75, 75, 78, 78, 118, 118, 126, 126, 133, 133, 139, 139, 226, 226, 234, 234, 237, 237, 247, 247, 252, 252, 255, 255, 264, 264, 282, 282, 309, 309, 326, 326, 330, 330, 344, 344], "q = (1/2, 0, 0)": [35, 35, 36, 36, 46, 46, 58, 58, 65, 65, 79, 79, 84, 84, 88, 88, 90, 90, 127, 127, 129, 129, 138, 138, 226, 226, 231, 231, 241, 241, 248, 248, 258, 258, 260, 260, 267, 267, 277, 277, 304, 304, 325, 325, 331, 331, 350, 350], "q = (1/2, 0, 1/2)": [38, 38, 42, 42, 44, 44, 63, 63, 69, 69, 73, 73, 82, 82, 85, 85, 110, 110, 122, 122, 135, 135, 139, 139, 227, 227, 240, 240, 241, 241, 248, 248, 254, 254, 260, 260, 267, 267, 272, 272, 305, 305, 329, 329, 330, 330, 344, 344], "q = (1/2, 1/2, 0)": [39, 39, 41, 41, 45, 45, 61, 61, 65, 65, 75, 75, 86, 86, 88, 88, 107, 107, 115, 115, 132, 132, 138, 138, 228, 228, 231, 231, 240, 240, 249, 249, 253, 253, 259, 259, 267, 267, 275, 275, 303, 303, 326, 326, 335, 335, 345, 345], "q = (1/2, 1/2, 1/2)": [40, 40, 42, 42, 45, 45, 68, 68, 73, 73, 75, 75, 77, 77, 79, 79, 123, 123, 126, 126, 130, 130, 136, 136, 232, 232, 235, 235, 247, 247, 249, 249, 251, 251, 257, 257, 268, 268, 269, 269, 302, 302, 329, 329, 334, 334, 342, 342]}, "dispersion_cm-1": {"(ζ, 0, 0)": {"ζ = 0": [0, 0, 0, 31, 39, 45, 46, 52, 57, 58, 68, 71, 74, 82, 83, 91, 92, 117, 121, 127, 128, 133, 139, 141, 218, 218, 225, 228, 230, 233, 240, 246, 259, 259, 262, 265, 273, 274, 275, 276, 304, 306, 325, 326, 327, 328, 339, 352], "ζ = 1/4*": [18, 20, 39, 40, 40, 44, 56, 56, 58, 65, 67, 71, 75, 83, 85, 91, 92, 107, 124, 127, 129, 131, 138, 140, 221, 227, 228, 230, 234, 234, 243, 247, 254, 262, 264, 265, 269, 269, 276, 276, 304, 305, 324, 326, 328, 331, 341, 353], "ζ = 1/2": [35, 35, 36, 36, 46, 46, 58, 58, 65, 65, 79, 79, 84, 84, 88, 88, 90, 90, 127, 127, 129, 129, 138, 138, 226, 226, 231, 231, 241, 241, 248, 248, 258, 258, 260, 260, 267, 267, 277, 277, 304, 304, 325, 325, 331, 331, 350, 350]}, "(0, ζ, 0)": {"ζ = 0": [0, 0, 0, 31, 39, 45, 46, 52, 57, 58, 68, 71, 74, 82, 83, 91, 92, 117, 121, 127, 128, 133, 139, 141, 218, 218, 225, 228, 230, 233, 240, 246, 259, 259, 262, 265, 273, 274, 275, 276, 304, 306, 325, 326, 327, 328, 339, 352], "ζ = 1/4*": [20, 21, 32, 40, 42, 46, 47, 54, 57, 63, 65, 74, 75, 80, 81, 90, 91, 119, 120, 124, 130, 134, 138, 140, 217, 224, 227, 229, 233, 235, 241, 243, 255, 258, 260, 264, 270, 271, 277, 280, 305, 307, 325, 325, 327, 329, 342, 352], "ζ = 1/2": [27, 33, 35, 38, 42, 46, 52, 52, 57, 58, 74, 75, 79, 79, 90, 90, 98, 99, 121, 126, 132, 133, 138, 140, 215, 227, 230, 232, 235, 239, 239, 245, 251, 255, 257, 262, 265, 272, 276, 283, 306, 309, 324, 325, 327, 330, 345, 351]}, "(0, 0, ζ)": {"ζ = 0": [0, 0, 0, 31, 39, 45, 46, 52, 57, 58, 68, 71, 74, 82, 83, 91, 92, 117, 121, 127, 128, 133, 139, 141, 218, 218, 225, 228, 230, 233, 240, 246, 259, 259, 262, 265, 273, 274, 275, 276, 304, 306, 325, 326, 327, 328, 339, 352], "ζ = 1/4*": [21, 23, 32, 37, 42, 45, 47, 54, 56, 67, 69, 71, 73, 79, 82, 86, 89, 121, 122, 130, 132, 134, 138, 140, 219, 224, 226, 229, 231, 235, 243, 243, 258, 259, 259, 262, 274, 274, 276, 276, 302, 308, 325, 327, 329, 330, 338, 349], "ζ = 1/2": [32, 32, 34, 34, 42, 42, 52, 52, 60, 60, 70, 70, 81, 81, 82, 82, 108, 108, 129, 129, 134, 134, 139, 139, 222, 222, 228, 228, 237, 237, 247, 247, 257, 257, 259, 259, 270, 270, 277, 277, 307, 307, 326, 326, 331, 331, 343, 343]}}, "density_of_states": {"bin_width_cm-1": 20, "percent_of_modes": [0, 7, 9, 12, 7, 3, 12, 0, 0, 0, 0, 11, 12, 10, 0, 4, 9, 4]}, "mean_frequency_cm-1": 179, "mean_frequency_by_element_cm-1": {"Cu": 112, "Hg": 57, "Sn": 139, "S": 252}, "debye_temperature_of_the_mean_frequency_K": 343, "widest_gap_cm-1": 74, "branch_groups": [{"branches": 24, "range_cm-1": [0, 141], "kinetic_energy_percent": {"Cu": 45, "Hg": 24, "Sn": 20, "S": 11}}, {"branches": 16, "range_cm-1": [215, 284], "kinetic_energy_percent": {"S": 89}}, {"branches": 2, "range_cm-1": [302, 311], "kinetic_energy_percent": {"S": 98}}, {"branches": 6, "range_cm-1": [324, 353], "kinetic_energy_percent": {"S": 83, "Sn": 17}}], "zero_point_energy_meV_per_atom": 33.2, "vibrational_free_energy_meV_per_atom": {"50 K": 32, "100 K": 27, "200 K": 6, "298 K": -26, "600 K": -166, "1000 K": -410}, "vibrational_entropy_J_per_K_mol_atoms": {"50 K": 5.9, "100 K": 13.9, "200 K": 26.6, "298 K": 35.4, "600 K": 52.1, "1000 K": 64.7}, "isochoric_heat_capacity_J_per_K_mol_atoms": {"50 K": 8.4, "100 K": 15.0, "200 K": 21.1, "298 K": 23.0, "600 K": 24.4, "1000 K": 24.8}, "isochoric_specific_heat_at_298_K_J_per_g_K": 0.321, "mean_on_site_force_constant_N_per_m": {"Cu": 58, "Hg": 65, "Sn": 200, "S": 131}, "rms_displacement_along_one_axis_at_298_K_Å": {"Cu": 0.133, "Hg": 0.145, "Sn": 0.1, "S": 0.107}, "rms_displacement_along_one_axis_at_0_K_Å": {"Cu": 0.054, "Hg": 0.044, "Sn": 0.039, "S": 0.052}, "rms_displacement_by_axis_at_298_K_Å": {"Cu": {"a": 0.134, "b": 0.136, "c": 0.13}, "Hg": {"a": 0.148, "b": 0.149, "c": 0.138}, "Sn": {"a": 0.101, "b": 0.102, "c": 0.097}, "S": {"a": 0.108, "b": 0.11, "c": 0.103}}}, "ground_state": {"method": "r²SCAN", "program": "dft", "energy_above_hull_meV_per_atom": 10, "magnetic_order": "none"}, "notes_on_the_results": {"notes": ["The zone's boundary is listed only where a wave doubles the cell. The softest mode there has 66% of its kinetic energy on Hg, 13% on Cu and 12% on S, and moves the atoms mostly along a. Hg moves furthest.", "It's calculated as a metal, without LO–TO splitting, so if the real crystal has a gap, the top of each band of modes may be too low."]}, "run_times": {"this_property": ["r²SCAN single point (16 atoms, 128 k-points): 72 s on 4 vCPUs (Intel Xeon).", "r²SCAN single point, 118 runs: from 18 s (16 atoms, 128 k-points) to 2.2 min (32 atoms, 4×4×4 k-mesh) on 16 vCPUs (Intel Xeon), summing to 2.1 h.", "phonopy, phonon spectrum and thermal properties from given force constants (16 atoms): 2 s on 4 vCPUs (Intel Xeon).", "phonopy, phonon density of states from given force constants (16 atoms): 1 s on 4 vCPUs (Intel Xeon).", "phonopy, phonon dispersion from given force constants (16 atoms): 1 s on 4 vCPUs (Intel Xeon).", "Together these used 34 vCPU-hours."]}}